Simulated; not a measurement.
{"formula": "FrMnAs", "space_group": "P4/nmm", "property": "altermagnetism and spin splitting", "method": {"name": "r²SCAN+rVV10", "program": "dft", "known_error": "Its classing of a given order agreed with a second analysis for all 137 antiferromagnets in our tests, so it is as sure as the calculated order and structure."}, "notes": ["In the calculated order, spins are opposed in all of the Mn–Mn pairs at 3.10 Å and in none at 4.38 Å. The real crystal's pattern can be another.", "The values leave out spin–orbit coupling.", "The remaining notes are on the crystal's structure and ground state.", "Nearly all the compounds of Fr from which the hull is built are copies of like elements' compounds, so a missing competing phase is likelier than usual.", "Without a U, the gap in r²SCAN+rVV10 of a compound with moments on an open d shell can be several times too narrow.", "r²SCAN+rVV10 can choose the wrong magnetic order, or give one to a crystal that really has none."], "structure": {"origin_choice": 2, "cell": {"a": 4.384, "c": 9.297}, "sites": [["Fr", "2c", 0.25, 0.25, 0.3459], ["Mn", "2a", 0.75, 0.25, 0], ["As", "2c", 0.25, 0.25, 0.8506]], "relaxed_in": "r²SCAN+rVV10", "starting_structure": "a guess, made by putting other elements into another crystal's structure, with its cell estimated from like compounds, by learned potentials and a fit to DFT's volumes"}, "values": {"is_altermagnet": false, "largest_spin_moment_within_a_sphere_μB": 4.08}, "ground_state": {"method": "r²SCAN+rVV10", "program": "dft", "energy_above_hull_meV_per_atom": 0, "magnetic_order": "antiferromagnetic"}, "notes_on_the_results": {"notes": ["It isn't an altermagnet, since a translation takes one spin's atoms to the other's, which makes the two spins' bands the same at every k-point. None of the orders that were searched is one."]}}